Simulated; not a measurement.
{"material": "P6₃/mmc LiNbO₂(0001) on Pm-3m Sr₃BiN(110)", "family": "junctions of semiconductors and insulators", "design": {"substrate": "Sr3BiN", "film": "LiNbO2", "fit": 1}, "method": "One abrupt interface between two stoichiometric slabs in vacuum, at 0 K, with the film strained to the substrate. Indices are on the axes of each space group's standard setting. Each crystal was relaxed beforehand in r²SCAN+rVV10 in VASP. The learned potential PET-MAD ranked its faces and endings, and with D3 chose the arrangement, and but for magnetic metals and some other magnets set the film's thinning and inner displacements and each slab's far face, which DFT holds as they are. r²SCAN+rVV10 in our DFT code (PAW, 480 eV, dipole correction) relaxed up to 6 Å on each side of the interface, and the same atoms of each slab alone, for up to three pairs of endings. The values are those of the pair with the highest work of separation less the cost of its two cuts, which is the potential's. Band edges are those of the unstrained bulk crystals in HSE06, plus any spin–orbit shift, lined up by the atoms' potentials in each slab's middle, and followed to the interface along any field there. The spin–orbit shifts of Sr₃BiN are HSE06's own, on that build. They're how far the whole zone's edges move, against the mean potential, when the coupling is turned on. The spin–orbit shifts of LiNbO₂ are from r²SCAN in VASP.", "check_against_measurements": {"summary": "The valence offsets were compared with published measurements on 103 pairs, whatever face was measured, and the conduction offsets on 40, many of them derived from measured gaps. They were 0.91 and 0.93 eV off (root mean square). Half of the valence offsets were within 0.38 eV, but 19 missed by over 1 eV, and the worst by 3.9 eV. Sorted afterwards, those with a face that is said to be made neutral by a partly filled plane, or with a warning of a field, did no better than predicting no change, and those with a gap of over 6 eV were about 1.2 eV off. The work and the dipole are unchecked. About a fifth of the library was added after this comparison: most of its magnets, ordered alloys and semimetals, every crystal of over 24 atoms, and those with Pr, Nd or a noble gas.", "properties": {"valence offset": {"bar": "missed, with a mean error in a change of 0.92 eV, against a bar of 0.35 and 1.76 for predicting no change", "least_change_taken_as_resolved": "0.95 eV"}, "conduction offset": {"bar": "missed, with a mean error in a change of 0.70 eV, against a bar of 0.35 and 1.42 for predicting no change", "least_change_taken_as_resolved": "0.95 eV"}}}, "warnings": ["Nothing tests how far the two crystals would react in time, or whether this interface could be grown. Other faces, endings or oxygen contents can give very different values."], "caution": "Some of these results are doubtful; see the notes after them.", "substrate": {"formula": "Sr3BiN", "space_group": "Pm-3m", "lattice_lengths_A": [5.209, 5.209, 5.209], "face": "(110)", "cells_in_the_ending": 1, "outer_planes_before_relaxing": "Sr, SrBiN at 1.8 Å (the cut goes through a plane of Sr₂, and leaves it partly filled, with Sr)", "on_the_relaxed_bare_face": "each element's outermost atom lies at a depth of 0.0 Å for Sr, 1.4 Å for N and 1.5 Å for Bi", "hse06_gap_eV": 0.58, "r2scan_rvv10_gap_without_spin_orbit_coupling_eV": 0.55, "spin_orbit_coupling_included": true, "bare_ionisation_energy_eV": 1.74, "bare_electron_affinity_eV": 1.17}, "film": {"formula": "LiNbO2", "space_group": "P6_3/mmc", "lattice_lengths_A": [2.896, 2.896, 10.366], "face": "(0001)", "cells_in_the_ending": 2, "outer_planes_before_relaxing": "Li, O₂ at 1.3 Å, Nb₂ at 2.6 Å", "on_the_relaxed_bare_face": "each element's outermost atom lies at a depth of 0.0 Å for Li, 0.8 Å for O and 2.1 Å for Nb", "note": "The lattice lengths are the unstrained crystal's, and the bare levels the strained film's.", "hse06_gap_eV": 2.36, "r2scan_rvv10_gap_without_spin_orbit_coupling_eV": 1.85, "spin_orbit_coupling_included": true, "bare_ionisation_energy_eV": 1.95, "bare_electron_affinity_eV": -0.41}, "fit": "10 cells of LiNbO₂(0001) on 2 of Sr₃BiN(110), with [01-10] along [001], in 76.7 Å² and 220 atoms; the film is strained by +3.8% and +1.8% in the plane and −0.8% along its normal", "values": {"valence_offset_eV": -1.12, "conduction_offset_eV": 0.66, "work_of_separation_J_per_m2": 0.88, "shortest_distance_across_A": 2.53, "interface_dipole_eV": -0.92, "alignment": "straddling (type I), with the lower conduction edge in Sr₃BiN and the higher valence edge in Sr₃BiN"}, "standard_errors": {}, "definitions": {"valence_offset_eV": "The film's valence edge less the substrate's.", "conduction_offset_eV": "The film's conduction edge less the substrate's.", "work_of_separation_J_per_m2": "The energy to part the interface into two relaxed slabs, with the film still strained.", "shortest_distance_across_A": "The shortest distance between an atom of the substrate and one of the film.", "interface_dipole_eV": "How far joining raises the film's levels against the substrate's, from where a common vacuum level puts them."}, "search": ["the learned potential PET-MAD, with D3's dispersion, relaxed 32 placings, and has a work of separation of 0.96 J/m² for this one", "Sr₃BiN ends, before relaxing and in one cell of its face, in Sr, SrBiN at 1.8 Å (the cut goes through a plane of Sr₂, and leaves it partly filled, with Sr)", "LiNbO₂(0001) is made neutral by a partly filled outer plane, and ends, before relaxing and in 2 cells of its face, in Li, O₂ at 1.3 Å, Nb₂ at 2.6 Å"], "other_endings": [], "bonding": "shortest distance across 2.53 Å (O–Sr, the film's atom first); contacts within 1.17 times their covalent radii and 0.7 Å of both atoms' shortest: O–Sr 6.5 per nm² at 2.53–2.86 Å, Li–Bi 3.9 per nm² at 2.80–3.06 Å, Li–Sr 10.4 per nm² at 2.87–3.66 Å", "structure": {"cell_A": [[5.209, 0.0, 0.0], [0.0, 14.734, 0.0], [0.0, 0.0, 56.0]], "symbols": "Sr Sr Bi N Sr Sr Sr Bi N Sr Sr Sr Bi N Sr Sr Sr Bi N Sr Sr Sr Bi N Sr Sr Sr Bi N Sr Sr Sr Bi N Sr Sr Sr Bi N Sr Sr Sr Bi N Sr Sr Sr Bi N Sr Sr Sr Bi N Sr Sr Sr Bi N Sr Li O O Nb Nb O O Li Li O O Nb Nb O O Li Li O O Nb Nb O O Li Li O O Nb Nb O O Li Li O O Nb Nb O O Li Li O O Nb Nb O O Li Li O O Nb Nb O O Li Li O O Nb Nb O O Li Li O O Nb Nb O O Li Li O O Nb Nb O O Li Li O O Nb Nb O O Li Li O O Nb Nb O O Li Li O O Nb Nb O O Li Li O O Nb Nb O O Li Li O O Nb Nb O O Li Li O O Nb Nb O O Li Li O O Nb Nb O O Li Li O O Nb Nb O O Li Li O O Nb Nb O O Li Li O O Nb Nb O O Li", "substrate_atoms": 60, "positions_from_the_learned_potential_A": [[2.6, 2.09, 6.82], [0.0, 14.51, 8.14], [0.0, 3.57, 8.35], [2.6, 0.22, 8.21], [2.61, 5.4, 9.88], [2.61, 1.71, 10.23], [0.0, 3.68, 11.91], [0.0, 0.0, 11.91], [2.6, 3.68, 11.91], [2.6, 1.84, 13.75], [2.6, 5.53, 13.75], [0.0, 0.0, 15.59], [0.0, 3.68, 15.59], [2.6, 0.0, 15.59], [2.6, 5.53, 17.43], [2.6, 1.84, 17.43], [0.0, 3.68, 19.27], [0.0, 0.0, 19.27], [2.6, 3.68, 19.27], [2.6, 1.84, 21.11], [2.6, 5.53, 21.11], [0.0, 0.04, 22.96], [5.21, 3.62, 22.91], [2.6, 0.0, 22.95], [2.6, 5.38, 24.63], [2.6, 1.62, 25.11], [5.19, 3.57, 26.38], [0.01, 14.48, 26.63], [2.6, 3.8, 26.53], [2.5, 5.65, 28.25], [2.6, 9.46, 6.82], [0.0, 7.15, 8.14], [0.0, 10.94, 8.35], [2.6, 7.58, 8.21], [2.61, 12.76, 9.88], [2.61, 9.08, 10.23], [0.0, 11.05, 11.91], [0.0, 7.37, 11.91], [2.6, 11.05, 11.91], [2.6, 9.21, 13.75], [2.6, 12.89, 13.75], [0.0, 7.37, 15.59], [0.0, 11.05, 15.59], [2.6, 7.37, 15.59], [2.6, 12.89, 17.43], [2.6, 9.21, 17.43], [0.0, 11.05, 19.27], [0.0, 7.37, 19.27], [2.6, 11.05, 19.27], [2.6, 9.21, 21.11], [2.6, 12.89, 21.11], [5.21, 7.37, 22.92], [0.0, 11.0, 22.86], [2.6, 7.35, 22.9], [2.62, 12.75, 24.61], [2.6, 8.97, 24.99], [0.02, 10.86, 26.28], [5.17, 7.19, 26.5], [2.64, 11.07, 26.42], [2.64, 12.68, 28.2], [2.29, 2.87, 49.18], [3.16, 4.35, 48.37], [0.64, 2.87, 48.29], [4.1, 5.82, 47.07], [1.46, 4.35, 46.99], [3.24, 4.35, 45.74], [0.58, 2.87, 45.7], [2.38, 2.87, 44.47], [4.95, 4.34, 44.48], [4.11, 5.82, 43.21], [1.51, 4.34, 43.21], [3.24, 4.34, 41.91], [0.64, 2.87, 41.91], [4.11, 5.82, 40.6], [1.51, 4.34, 40.6], [2.37, 2.87, 39.34], [4.97, 4.34, 39.34], [3.23, 4.34, 38.07], [0.62, 2.87, 38.07], [4.1, 5.82, 36.76], [1.49, 4.34, 36.76], [3.23, 4.35, 35.46], [0.62, 2.87, 35.46], [2.38, 2.88, 34.21], [4.97, 4.35, 34.2], [4.11, 5.82, 32.93], [1.54, 4.35, 32.96], [3.24, 4.33, 31.62], [0.67, 2.86, 31.67], [4.16, 5.8, 30.26], [1.5, 4.36, 30.32], [5.03, 4.28, 29.51], [2.29, 5.82, 49.18], [3.16, 7.29, 48.37], [0.64, 5.82, 48.29], [4.1, 8.77, 47.07], [1.46, 7.29, 46.99], [3.24, 7.3, 45.74], [0.58, 5.82, 45.7], [2.38, 5.82, 44.47], [4.95, 7.29, 44.48], [4.11, 8.76, 43.21], [1.51, 7.29, 43.21], [3.24, 7.29, 41.91], [0.64, 5.82, 41.91], [4.11, 8.76, 40.6], [1.51, 7.29, 40.6], [2.37, 5.82, 39.34], [4.97, 7.29, 39.34], [3.23, 7.29, 38.07], [0.62, 5.82, 38.07], [4.1, 8.76, 36.76], [1.49, 7.29, 36.76], [3.23, 7.29, 35.46], [0.62, 5.82, 35.46], [2.38, 5.82, 34.2], [4.96, 7.3, 34.2], [4.11, 8.77, 32.92], [1.54, 7.29, 32.95], [3.25, 7.29, 31.61], [0.66, 5.82, 31.66], [4.17, 8.76, 30.32], [1.51, 7.26, 30.34], [5.08, 7.4, 29.29], [2.29, 8.77, 49.18], [3.16, 10.24, 48.37], [0.64, 8.76, 48.29], [4.1, 11.71, 47.07], [1.46, 10.24, 46.99], [3.24, 10.24, 45.74], [0.58, 8.77, 45.7], [2.38, 8.76, 44.47], [4.95, 10.24, 44.48], [4.11, 11.71, 43.21], [1.51, 10.24, 43.21], [3.24, 10.24, 41.91], [0.64, 8.76, 41.91], [4.11, 11.71, 40.6], [1.51, 10.24, 40.6], [2.37, 8.76, 39.34], [4.97, 10.24, 39.34], [3.23, 10.24, 38.07], [0.62, 8.76, 38.07], [4.1, 11.71, 36.76], [1.49, 10.24, 36.76], [3.23, 10.24, 35.46], [0.62, 8.77, 35.46], [2.39, 8.77, 34.19], [4.96, 10.24, 34.2], [4.11, 11.7, 32.94], [1.54, 10.24, 32.95], [3.23, 10.24, 31.6], [0.67, 8.76, 31.65], [4.16, 11.75, 30.24], [1.48, 10.26, 30.35], [5.01, 10.16, 29.42], [2.29, 11.71, 49.18], [3.16, 13.19, 48.37], [0.64, 11.71, 48.29], [4.1, 14.66, 47.07], [1.46, 13.19, 46.99], [3.24, 13.19, 45.74], [0.58, 11.71, 45.7], [2.38, 11.71, 44.47], [4.95, 13.18, 44.48], [4.11, 14.66, 43.21], [1.51, 13.18, 43.21], [3.24, 13.18, 41.91], [0.64, 11.71, 41.91], [4.11, 14.66, 40.6], [1.51, 13.18, 40.6], [2.37, 11.71, 39.34], [4.97, 13.18, 39.34], [3.23, 13.18, 38.07], [0.62, 11.71, 38.07], [4.1, 14.66, 36.76], [1.49, 13.18, 36.76], [3.23, 13.19, 35.46], [0.62, 11.71, 35.46], [2.38, 11.71, 34.2], [4.97, 13.19, 34.22], [4.11, 14.66, 32.97], [1.53, 13.17, 32.98], [3.25, 13.19, 31.65], [0.65, 11.71, 31.66], [4.15, 14.65, 30.36], [1.5, 13.19, 30.38], [5.14, 13.39, 29.39], [2.29, 14.66, 49.18], [3.16, 1.4, 48.37], [0.64, 14.66, 48.29], [4.1, 2.87, 47.07], [1.46, 1.4, 46.99], [3.24, 1.4, 45.74], [0.58, 14.66, 45.7], [2.38, 14.66, 44.47], [4.95, 1.4, 44.48], [4.11, 2.87, 43.21], [1.51, 1.4, 43.21], [3.24, 1.4, 41.91], [0.64, 14.66, 41.91], [4.11, 2.87, 40.6], [1.51, 1.4, 40.6], [2.37, 14.66, 39.34], [4.97, 1.4, 39.34], [3.23, 1.4, 38.07], [0.62, 14.66, 38.07], [4.1, 2.87, 36.76], [1.49, 1.4, 36.76], [3.23, 1.4, 35.46], [0.62, 14.66, 35.46], [2.38, 14.67, 34.21], [4.95, 1.41, 34.21], [4.11, 2.88, 32.94], [1.54, 1.41, 32.98], [3.24, 1.4, 31.62], [0.66, 14.67, 31.7], [4.18, 2.85, 30.32], [1.48, 1.38, 30.41], [5.05, 1.29, 29.26]], "relaxed_positions_A": [[2.6, 2.09, 6.82], [0.0, 14.51, 8.14], [0.0, 3.57, 8.35], [2.6, 0.22, 8.21], [2.61, 5.4, 9.88], [2.61, 1.71, 10.23], [0.0, 3.68, 11.91], [0.0, 0.0, 11.91], [2.6, 3.68, 11.91], [2.6, 1.84, 13.75], [2.6, 5.53, 13.75], [0.0, 0.0, 15.59], [0.0, 3.68, 15.59], [2.6, 0.0, 15.59], [2.6, 5.53, 17.43], [2.6, 1.84, 17.43], [0.0, 3.68, 19.27], [0.0, 0.0, 19.27], [2.6, 3.68, 19.27], [2.6, 1.84, 21.11], [2.6, 5.53, 21.11], [0.0, 0.04, 22.94], [5.21, 3.61, 22.91], [2.61, 0.0, 22.97], [2.6, 5.38, 24.62], [2.6, 1.59, 25.11], [5.2, 3.56, 26.35], [0.01, 14.46, 26.62], [2.6, 3.82, 26.55], [2.5, 5.63, 28.25], [2.6, 9.46, 6.82], [0.0, 7.15, 8.14], [0.0, 10.94, 8.35], [2.6, 7.58, 8.21], [2.61, 12.76, 9.88], [2.61, 9.08, 10.23], [0.0, 11.05, 11.91], [0.0, 7.37, 11.91], [2.6, 11.05, 11.91], [2.6, 9.21, 13.75], [2.6, 12.89, 13.75], [0.0, 7.37, 15.59], [0.0, 11.05, 15.59], [2.6, 7.37, 15.59], [2.6, 12.89, 17.43], [2.6, 9.21, 17.43], [0.0, 11.05, 19.27], [0.0, 7.37, 19.27], [2.6, 11.05, 19.27], [2.6, 9.21, 21.11], [2.6, 12.89, 21.11], [5.21, 7.38, 22.91], [0.01, 11.0, 22.86], [2.6, 7.35, 22.93], [2.62, 12.75, 24.61], [2.61, 8.94, 25.02], [0.02, 10.86, 26.25], [5.17, 7.15, 26.49], [2.63, 11.08, 26.43], [2.64, 12.68, 28.2], [2.28, 2.88, 49.22], [3.16, 4.35, 48.41], [0.63, 2.88, 48.33], [4.09, 5.83, 47.11], [1.45, 4.35, 47.03], [3.23, 4.36, 45.78], [0.57, 2.88, 45.74], [2.37, 2.88, 44.51], [4.95, 4.35, 44.52], [4.1, 5.82, 43.25], [1.5, 4.35, 43.25], [3.23, 4.35, 41.94], [0.63, 2.88, 41.94], [4.1, 5.82, 40.64], [1.5, 4.35, 40.64], [2.36, 2.88, 39.37], [4.96, 4.35, 39.37], [3.22, 4.35, 38.11], [0.61, 2.88, 38.11], [4.09, 5.83, 36.8], [1.48, 4.35, 36.8], [3.22, 4.35, 35.49], [0.61, 2.88, 35.49], [2.38, 2.88, 34.23], [4.96, 4.35, 34.23], [4.11, 5.83, 32.93], [1.53, 4.36, 32.96], [3.25, 4.34, 31.63], [0.67, 2.87, 31.68], [4.16, 5.82, 30.29], [1.49, 4.37, 30.35], [5.03, 4.29, 29.49], [2.28, 5.83, 49.22], [3.16, 7.3, 48.41], [0.63, 5.83, 48.33], [4.09, 8.78, 47.11], [1.45, 7.3, 47.03], [3.23, 7.3, 45.78], [0.57, 5.83, 45.74], [2.37, 5.82, 44.51], [4.95, 7.3, 44.52], [4.1, 8.77, 43.25], [1.5, 7.3, 43.25], [3.23, 7.3, 41.94], [0.63, 5.82, 41.94], [4.1, 8.77, 40.64], [1.5, 7.3, 40.64], [2.36, 5.82, 39.37], [4.96, 7.3, 39.37], [3.22, 7.3, 38.11], [0.61, 5.82, 38.11], [4.09, 8.77, 36.8], [1.48, 7.3, 36.8], [3.22, 7.3, 35.49], [0.61, 5.83, 35.49], [2.38, 5.83, 34.22], [4.96, 7.3, 34.23], [4.11, 8.78, 32.93], [1.54, 7.3, 32.95], [3.25, 7.3, 31.62], [0.66, 5.83, 31.67], [4.18, 8.77, 30.34], [1.5, 7.28, 30.37], [5.08, 7.42, 29.27], [2.28, 8.78, 49.22], [3.16, 10.25, 48.41], [0.63, 8.77, 48.33], [4.09, 11.72, 47.11], [1.45, 10.25, 47.03], [3.23, 10.25, 45.78], [0.57, 8.78, 45.74], [2.37, 8.77, 44.51], [4.95, 10.25, 44.52], [4.1, 11.72, 43.25], [1.5, 10.25, 43.25], [3.23, 10.24, 41.94], [0.63, 8.77, 41.94], [4.1, 11.72, 40.64], [1.5, 10.24, 40.64], [2.36, 8.77, 39.37], [4.96, 10.25, 39.37], [3.22, 10.24, 38.11], [0.61, 8.77, 38.11], [4.09, 11.72, 36.8], [1.48, 10.25, 36.8], [3.22, 10.25, 35.49], [0.61, 8.77, 35.49], [2.38, 8.78, 34.22], [4.96, 10.25, 34.23], [4.11, 11.71, 32.94], [1.53, 10.25, 32.96], [3.24, 10.25, 31.61], [0.67, 8.77, 31.66], [4.17, 11.76, 30.27], [1.47, 10.27, 30.38], [5.01, 10.17, 29.39], [2.28, 11.72, 49.22], [3.16, 13.19, 48.41], [0.63, 11.72, 48.33], [4.09, 14.67, 47.11], [1.45, 13.19, 47.03], [3.23, 13.2, 45.78], [0.57, 11.72, 45.74], [2.37, 11.72, 44.51], [4.95, 13.19, 44.52], [4.1, 14.67, 43.25], [1.5, 13.19, 43.25], [3.23, 13.19, 41.94], [0.63, 11.72, 41.94], [4.1, 14.66, 40.64], [1.5, 13.19, 40.64], [2.36, 11.72, 39.37], [4.96, 13.19, 39.37], [3.22, 13.19, 38.11], [0.61, 11.72, 38.11], [4.09, 14.67, 36.8], [1.48, 13.19, 36.8], [3.22, 13.19, 35.49], [0.61, 11.72, 35.49], [2.38, 11.72, 34.22], [4.97, 13.2, 34.24], [4.11, 14.67, 32.97], [1.53, 13.18, 32.98], [3.26, 13.2, 31.66], [0.66, 11.72, 31.67], [4.16, 14.67, 30.38], [1.5, 13.2, 30.4], [5.14, 13.41, 29.39], [2.28, 14.67, 49.22], [3.16, 1.41, 48.41], [0.63, 14.67, 48.33], [4.09, 2.88, 47.11], [1.45, 1.41, 47.03], [3.23, 1.41, 45.78], [0.57, 14.67, 45.74], [2.37, 14.66, 44.51], [4.95, 1.41, 44.52], [4.1, 2.88, 43.25], [1.5, 1.4, 43.25], [3.23, 1.4, 41.94], [0.63, 14.66, 41.94], [4.1, 2.88, 40.64], [1.5, 1.4, 40.64], [2.36, 14.67, 39.37], [4.96, 1.4, 39.37], [3.22, 1.4, 38.11], [0.61, 14.66, 38.11], [4.09, 2.88, 36.8], [1.48, 1.41, 36.8], [3.22, 1.41, 35.49], [0.61, 14.67, 35.49], [2.38, 14.67, 34.24], [4.95, 1.41, 34.24], [4.12, 2.88, 32.95], [1.54, 1.42, 32.99], [3.25, 1.41, 31.64], [0.66, 14.68, 31.71], [4.19, 2.86, 30.34], [1.47, 1.39, 30.43], [5.04, 1.31, 29.24]], "largest_force_eV_per_A": 0.053}, "notes_on_the_results": {"warnings": ["Sr₃BiN's bare levels, and so the dipole, are those of its partly filled plane, and may be far from a real surface's. So may the line-up, where the crystals hardly bond.", "In the slab of LiNbO₂, the elements' potentials have shifted from the bulk's by amounts that differ by 0.31 eV, and their mean places its edges.", "Alone, the slab of LiNbO₂ has states deep in its gap, as a face that isn't fully reconstructed does. Its bare levels, the dipole and the work may therefore be far from a real surface's, and so may the line-up where the crystals hardly bond.", "The comparison with measurements had no search of the whole zone, and took every spin–orbit shift from r²SCAN, so it doesn't test how the edges of Sr₃BiN are found here."]}, "run_times": ["structure search with the learned potential PET-MAD and D3 (220 atoms): 404 s on 16 vCPUs (AMD EPYC).", "r²SCAN+rVV10 potentials and edges of a bulk crystal in our DFT code, 2 runs (5 to 8 atoms): 5 to 8 s each on 16 vCPUs (AMD EPYC).", "HSE06 band edges of a bulk crystal in our DFT code, 2 runs (5 to 8 atoms): 5 to 6 s each on 16 vCPUs (AMD EPYC).", "r²SCAN+rVV10 relaxation of a slab in our DFT code, 2 runs (160 to 220 atoms): 707 to 4,144 s each on 16 vCPUs (AMD EPYC).", "r²SCAN+rVV10 relaxation of a slab in our DFT code (220 atoms): 1,791 s on 16 vCPUs (AMD EPYC).", "r²SCAN+rVV10 single point of a slab in our DFT code, 2 runs (160 to 220 atoms): 292 to 1,730 s each on 16 vCPUs (AMD EPYC).", "r²SCAN+rVV10 relaxation of a slab in our DFT code (60 atoms): 72 s on 16 vCPUs (AMD EPYC).", "r²SCAN+rVV10 single point of a slab in our DFT code (60 atoms): 40 s on 16 vCPUs (AMD EPYC).", "HSE06 band edges of Sr₃BiN, at listed points and over the zone, in our DFT code (5 atoms): 8 s on 16 vCPUs (AMD EPYC).", "HSE06 band edges of Sr₃BiN over the zone, without and with spin–orbit coupling, each started from r²SCAN, in our DFT code (5 atoms): 65 s on 16 vCPUs (Intel Xeon).", "HSE06 band edges of LiNbO₂, at listed points and over the zone, in our DFT code (8 atoms): 10 s on 16 vCPUs (Intel Xeon)."]}